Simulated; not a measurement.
{"material": "P4₁2₁2 SiO₂(101) on R-3 BiI₃(01-12)", "family": "junctions of semiconductors and insulators", "design": {"substrate": "BiI3", "film": "SiO2 P4_12_12", "fit": 1}, "method": "One abrupt interface between two stoichiometric slabs in vacuum, at 0 K, with the film strained to the substrate. Indices are on the axes of each space group's standard setting. Each crystal was relaxed beforehand in r²SCAN+rVV10 in VASP. The learned potential PET-MAD ranked its faces and endings, and with D3 chose the arrangement, and but for magnetic metals and some other magnets set the film's thinning and inner displacements and each slab's far face, which DFT holds as they are. r²SCAN+rVV10 in our DFT code (PAW, 480 eV, dipole correction) relaxed up to 6 Å on each side of the interface, and the same atoms of each slab alone, for up to three pairs of endings. The values are those of the pair with the highest work of separation less the cost of its two cuts, which is the potential's less what the bare slabs gain in DFT. Band edges are those of the unstrained bulk crystals in HSE06, plus any spin–orbit shift, lined up by the atoms' potentials in each slab's middle, and followed to the interface along any field there. The spin–orbit shifts of BiI₃ are HSE06's own, on that build. They're how far the whole zone's edges move, against the mean potential, when the coupling is turned on.", "check_against_measurements": {"summary": "The valence offsets were compared with published measurements on 103 pairs, whatever face was measured, and the conduction offsets on 40, many of them derived from measured gaps. They were 0.91 and 0.93 eV off (root mean square). Half of the valence offsets were within 0.38 eV, but 19 missed by over 1 eV, and the worst by 3.9 eV. Sorted afterwards, those with a face that is said to be made neutral by a partly filled plane, or with a warning of a field, did no better than predicting no change, and those with a gap of over 6 eV were about 1.2 eV off. The work and the dipole are unchecked. About a fifth of the library was added after this comparison: most of its magnets, ordered alloys and semimetals, every crystal of over 24 atoms, and those with Pr, Nd or a noble gas.", "properties": {"valence offset": {"bar": "missed, with a mean error in a change of 0.92 eV, against a bar of 0.35 and 1.76 for predicting no change", "least_change_taken_as_resolved": "0.95 eV"}, "conduction offset": {"bar": "missed, with a mean error in a change of 0.70 eV, against a bar of 0.35 and 1.42 for predicting no change", "least_change_taken_as_resolved": "0.95 eV"}}}, "known_limit": "Our DFT code often warns that a k-mesh, which is shifted off Γ, lacks the crystal's symmetry. For 107 bulk crystals with that warning, the HSE06 gaps were within 0.1 eV of VASP's. Its effect on the slabs is untested.", "warnings": ["Nothing tests how far the two crystals would react in time, or whether this interface could be grown. Other faces, endings or oxygen contents can give very different values."], "caution": "Some of these results are doubtful; see the notes after them.", "substrate": {"formula": "BiI3", "space_group": "R-3", "lattice_lengths_A": [7.559, 7.559, 20.903], "face": "(01-12)", "cells_in_the_ending": 1, "outer_planes_before_relaxing": "I₂, Bi at 0.9 Å, I₂ at 1.9 Å, Bi at 2.8 Å", "on_the_relaxed_bare_face": "each element's outermost atom lies at a depth of 0.0 Å for I and 1.1 Å for Bi", "hse06_gap_eV": 1.8, "r2scan_rvv10_gap_without_spin_orbit_coupling_eV": 2.73, "spin_orbit_coupling_included": true, "bare_ionisation_energy_eV": 6.61, "bare_electron_affinity_eV": 4.81}, "film": {"formula": "SiO2", "space_group": "P4_12_12", "lattice_lengths_A": [4.954, 4.954, 6.855], "face": "(101)", "cells_in_the_ending": 1, "outer_planes_before_relaxing": "O, SiO at 1.5 Å, SiO₂ at 2.0 Å, SiO₂ at 2.5 Å", "on_the_relaxed_bare_face": "each element's outermost atom lies at a depth of 0.0 Å for O and 1.0 Å for Si", "note": "The lattice lengths are the unstrained crystal's, and the bare levels the strained film's.", "hse06_gap_eV": 7.56, "r2scan_rvv10_gap_without_spin_orbit_coupling_eV": 6.27, "spin_orbit_coupling_included": false, "bare_ionisation_energy_eV": 11.29, "bare_electron_affinity_eV": 3.73}, "fit": "3 cells of SiO₂(101) on 2 of BiI₃(01-12), with [10-1] along [01-1-1], in 124.3 Å² and 244 atoms; the film is strained by +1.7% and −2.8% in the plane and −0.7% along its normal", "values": {"valence_offset_eV": -2.53, "conduction_offset_eV": 3.23, "work_of_separation_J_per_m2": null, "shortest_distance_across_A": 2.12, "interface_dipole_eV": 2.16, "alignment": "straddling (type I), with the lower conduction edge in BiI₃ and the higher valence edge in BiI₃"}, "standard_errors": {}, "definitions": {"valence_offset_eV": "The film's valence edge less the substrate's.", "conduction_offset_eV": "The film's conduction edge less the substrate's.", "work_of_separation_J_per_m2": "The energy to part the interface into two relaxed slabs, with the film still strained.", "shortest_distance_across_A": "The shortest distance between an atom of the substrate and one of the film.", "interface_dipole_eV": "How far joining raises the film's levels against the substrate's, from where a common vacuum level puts them."}, "search": ["BiI₃ ends, before relaxing and in one cell of its face, in I₂, Bi at 0.9 Å, I₂ at 1.9 Å, Bi at 2.8 Å", "SiO₂ ends, before relaxing and in one cell of its face, in O, SiO at 1.5 Å, SiO₂ at 2.0 Å, SiO₂ at 2.5 Å", "SiO₂ is chiral, and the search may have laid it in either hand"], "other_endings": null, "bonding": "shortest distance across 2.12 Å (O–Bi, the film's atom first); contacts within 1.17 times their covalent radii and 0.7 Å of both atoms' shortest: O–Bi 2.4 per nm² at 2.12–2.22 Å, Si–I 2.4 per nm² at 2.42–2.46 Å", "structure": {"cell_A": [[0.0, 8.221, 0.0], [-15.117, 0.0, 0.0], [0.0, 0.0, 56.0]], "symbols": "I I Bi I I Bi I I I I Bi I I Bi I I I I Bi I I Bi I I I I Bi I I Bi I I I I Bi I I Bi I I I I Bi I I Bi I I I I Bi I I Bi I I I I Bi I I Bi I I O Si O O Si O O Si O O Si O O Si O O Si O O Si O O Si O O Si O O Si O O Si O O Si O O Si O O Si O O Si O O Si O O Si O O Si O O Si O O Si O O Si O O Si O O Si O O Si O O Si O O Si O O Si O O Si O O Si O O Si O O Si O O Si O O Si O O Si O O Si O O Si O O Si O O Si O O Si O O Si O O Si O O Si O O Si O O Si O O Si O O Si O O Si O O Si O O Si O O Si O O Si O O Si O O Si O O Si O O Si O O Si O O Si O O Si O O Si O O Si O", "substrate_atoms": 64, "positions_from_the_learned_potential_A": [[-5.03, 1.09, 7.15], [-6.38, 5.06, 7.21], [-7.39, 7.52, 8.22], [-1.27, 2.27, 8.93], [-2.5, 6.26, 9.08], [-3.64, 0.82, 9.88], [-5.02, 3.41, 10.82], [-6.3, 7.4, 10.91], [-1.25, 4.61, 12.69], [-2.54, 0.39, 12.75], [-3.78, 3.08, 13.62], [-5.06, 5.75, 14.51], [-6.28, 1.54, 14.59], [-7.56, 4.22, 15.48], [-1.24, 6.9, 16.35], [-2.53, 2.68, 16.41], [-5.03, 8.08, 18.23], [-6.31, 3.86, 18.3], [-7.56, 6.55, 19.17], [-1.28, 1.0, 20.06], [-2.5, 5.01, 20.13], [-3.78, 7.69, 21.03], [-5.02, 2.16, 21.9], [-6.31, 6.16, 21.96], [-1.26, 3.42, 23.92], [-2.6, 7.34, 23.81], [-3.72, 1.98, 24.66], [-5.09, 4.38, 25.75], [-6.49, 0.38, 25.59], [-6.96, 2.3, 27.74], [-1.49, 5.84, 28.21], [-2.48, 1.29, 27.4], [-12.59, 1.09, 7.15], [-13.94, 5.06, 7.21], [-14.95, 7.52, 8.22], [-8.83, 2.27, 8.93], [-10.06, 6.26, 9.08], [-11.2, 0.82, 9.88], [-12.58, 3.41, 10.82], [-13.86, 7.4, 10.91], [-8.81, 4.61, 12.69], [-10.09, 0.39, 12.75], [-11.34, 3.08, 13.62], [-12.62, 5.75, 14.51], [-13.83, 1.54, 14.59], [-15.12, 4.22, 15.48], [-8.8, 6.9, 16.35], [-10.09, 2.68, 16.41], [-12.59, 8.08, 18.23], [-13.87, 3.86, 18.3], [-15.12, 6.55, 19.17], [-8.84, 1.0, 20.06], [-10.06, 5.01, 20.13], [-11.34, 7.69, 21.03], [-12.58, 2.16, 21.9], [-13.86, 6.16, 21.96], [-8.8, 3.39, 24.03], [-10.08, 7.31, 23.79], [-11.22, 1.95, 24.53], [-12.58, 4.35, 25.63], [-13.97, 0.18, 25.42], [-14.95, 2.45, 26.91], [-7.02, 6.29, 28.49], [-11.77, 6.87, 28.43], [-12.05, 4.94, 48.85], [-12.29, 3.98, 47.68], [-11.97, 2.33, 47.8], [-8.82, 3.88, 47.13], [-9.14, 7.69, 46.8], [-12.68, 8.08, 46.98], [-10.19, 0.6, 46.95], [-11.71, 1.2, 46.73], [-11.36, 4.36, 46.33], [-9.56, 6.29, 46.3], [-9.81, 4.63, 46.15], [-11.89, 1.6, 45.18], [-9.37, 4.3, 44.64], [-12.08, 1.06, 43.66], [-11.76, 7.7, 43.71], [-8.58, 1.28, 43.21], [-9.0, 4.83, 43.18], [-12.5, 5.28, 43.08], [-9.98, 6.04, 42.75], [-11.52, 6.49, 42.66], [-11.1, 1.82, 42.62], [-9.23, 3.61, 42.15], [-9.57, 2.04, 42.18], [-11.87, 7.02, 41.17], [-9.35, 1.48, 40.68], [-12.08, 6.46, 39.67], [-11.75, 4.88, 39.7], [-8.58, 6.68, 39.22], [-9.0, 2.01, 39.19], [-12.5, 2.46, 39.1], [-9.98, 3.22, 38.76], [-11.52, 3.67, 38.67], [-11.1, 7.22, 38.64], [-9.23, 0.79, 38.16], [-9.57, 7.44, 38.19], [-11.87, 4.2, 37.18], [-9.35, 6.88, 36.69], [-12.08, 3.64, 35.68], [-11.75, 2.06, 35.71], [-8.58, 3.86, 35.24], [-9.0, 7.41, 35.2], [-12.5, 7.86, 35.11], [-9.98, 0.4, 34.77], [-11.52, 0.85, 34.68], [-11.1, 4.4, 34.65], [-9.24, 6.19, 34.17], [-9.57, 4.61, 34.23], [-11.77, 1.45, 33.18], [-9.35, 4.01, 32.74], [-11.91, 1.02, 31.62], [-11.62, 7.66, 31.64], [-8.55, 1.15, 31.29], [-8.88, 4.67, 31.36], [-12.38, 5.19, 31.27], [-9.85, 5.89, 30.94], [-11.38, 6.34, 30.76], [-10.91, 1.76, 30.55], [-8.96, 3.54, 30.21], [-9.34, 1.95, 30.12], [-8.79, 1.49, 28.68], [-1.97, 4.94, 48.85], [-2.22, 3.98, 47.68], [-1.9, 2.33, 47.8], [-13.86, 3.88, 47.13], [-14.18, 7.69, 46.8], [-2.6, 8.08, 46.98], [-0.11, 0.6, 46.95], [-1.64, 1.2, 46.73], [-1.29, 4.36, 46.33], [-14.6, 6.29, 46.3], [-14.85, 4.63, 46.15], [-1.81, 1.6, 45.18], [-14.41, 4.3, 44.64], [-2.0, 1.06, 43.66], [-1.68, 7.7, 43.71], [-13.62, 1.28, 43.21], [-14.04, 4.83, 43.18], [-2.42, 5.28, 43.08], [-15.02, 6.04, 42.75], [-1.45, 6.49, 42.66], [-1.02, 1.82, 42.62], [-14.27, 3.61, 42.15], [-14.6, 2.04, 42.18], [-1.79, 7.02, 41.17], [-14.39, 1.48, 40.68], [-2.01, 6.46, 39.67], [-1.68, 4.88, 39.7], [-13.62, 6.68, 39.22], [-14.04, 2.01, 39.19], [-2.42, 2.46, 39.1], [-15.02, 3.22, 38.76], [-1.45, 3.67, 38.67], [-1.02, 7.22, 38.64], [-14.27, 0.79, 38.16], [-14.6, 7.44, 38.19], [-1.79, 4.2, 37.18], [-14.39, 6.88, 36.69], [-2.01, 3.64, 35.68], [-1.68, 2.06, 35.71], [-13.62, 3.86, 35.24], [-14.04, 7.41, 35.2], [-2.42, 7.86, 35.11], [-15.02, 0.4, 34.77], [-1.45, 0.85, 34.68], [-1.02, 4.4, 34.65], [-14.28, 6.2, 34.17], [-14.6, 4.62, 34.21], [-1.85, 1.23, 33.13], [-14.32, 4.04, 32.73], [-2.01, 0.97, 31.53], [-1.74, 7.65, 31.16], [-13.44, 1.28, 31.17], [-13.93, 4.7, 31.31], [-2.33, 5.12, 31.31], [-14.91, 5.96, 31.04], [-1.33, 6.2, 30.64], [-0.89, 1.86, 30.77], [-14.16, 3.61, 30.16], [-14.5, 2.01, 30.19], [-14.37, 1.47, 28.69], [-7.01, 4.94, 48.85], [-7.25, 3.98, 47.68], [-6.93, 2.33, 47.8], [-3.78, 3.88, 47.13], [-4.1, 7.69, 46.8], [-7.64, 8.08, 46.98], [-5.15, 0.6, 46.95], [-6.68, 1.2, 46.73], [-6.33, 4.36, 46.33], [-4.52, 6.29, 46.3], [-4.77, 4.63, 46.15], [-6.85, 1.6, 45.18], [-4.33, 4.3, 44.64], [-7.04, 1.06, 43.66], [-6.72, 7.7, 43.71], [-3.54, 1.28, 43.21], [-3.97, 4.83, 43.18], [-7.46, 5.28, 43.08], [-4.94, 6.04, 42.75], [-6.49, 6.49, 42.66], [-6.06, 1.82, 42.62], [-4.2, 3.61, 42.15], [-4.53, 2.04, 42.18], [-6.83, 7.02, 41.17], [-4.31, 1.48, 40.68], [-7.05, 6.46, 39.67], [-6.72, 4.88, 39.7], [-3.54, 6.68, 39.22], [-3.97, 2.01, 39.19], [-7.46, 2.46, 39.1], [-4.94, 3.22, 38.76], [-6.49, 3.67, 38.67], [-6.06, 7.22, 38.64], [-4.2, 0.79, 38.16], [-4.53, 7.44, 38.19], [-6.83, 4.2, 37.18], [-4.31, 6.88, 36.69], [-7.05, 3.64, 35.68], [-6.72, 2.06, 35.71], [-3.54, 3.86, 35.24], [-3.97, 7.41, 35.2], [-7.46, 7.86, 35.11], [-4.94, 0.4, 34.77], [-6.49, 0.85, 34.68], [-6.06, 4.4, 34.65], [-4.2, 6.19, 34.17], [-4.53, 4.61, 34.21], [-6.91, 1.42, 33.27], [-4.27, 4.03, 32.72], [-7.02, 1.05, 31.73], [-6.51, 7.76, 31.49], [-3.51, 1.26, 30.96], [-3.88, 4.67, 31.29], [-7.37, 5.24, 31.54], [-4.83, 5.94, 30.99], [-6.38, 6.31, 30.84], [-6.06, 2.12, 31.02], [-4.13, 3.61, 30.09], [-4.68, 2.08, 30.17], [-5.2, 1.57, 28.72]], "relaxed_positions_A": [[-5.03, 1.09, 7.15], [-6.38, 5.06, 7.21], [-7.39, 7.52, 8.22], [-1.27, 2.27, 8.93], [-2.5, 6.26, 9.08], [-3.64, 0.82, 9.88], [-5.02, 3.41, 10.82], [-6.3, 7.4, 10.91], [-1.25, 4.61, 12.69], [-2.54, 0.39, 12.75], [-3.78, 3.08, 13.62], [-5.06, 5.75, 14.51], [-6.28, 1.54, 14.59], [-7.56, 4.22, 15.48], [-1.24, 6.9, 16.35], [-2.53, 2.68, 16.41], [-5.03, 8.08, 18.23], [-6.31, 3.86, 18.3], [-7.56, 6.55, 19.17], [-1.28, 1.0, 20.06], [-2.5, 5.01, 20.13], [-3.78, 7.69, 21.03], [-5.02, 2.16, 21.9], [-6.31, 6.16, 21.96], [-1.26, 3.41, 23.94], [-2.61, 7.33, 23.82], [-3.73, 1.96, 24.65], [-5.09, 4.37, 25.76], [-6.51, 0.39, 25.59], [-6.96, 2.31, 27.73], [-1.49, 5.83, 28.22], [-2.49, 1.27, 27.4], [-12.59, 1.09, 7.15], [-13.94, 5.06, 7.21], [-14.95, 7.52, 8.22], [-8.83, 2.27, 8.93], [-10.06, 6.26, 9.08], [-11.2, 0.82, 9.88], [-12.58, 3.41, 10.82], [-13.86, 7.4, 10.91], [-8.81, 4.61, 12.69], [-10.09, 0.39, 12.75], [-11.34, 3.08, 13.62], [-12.62, 5.75, 14.51], [-13.83, 1.54, 14.59], [-15.12, 4.22, 15.48], [-8.8, 6.9, 16.35], [-10.09, 2.68, 16.41], [-12.59, 8.08, 18.23], [-13.87, 3.86, 18.3], [-15.12, 6.55, 19.17], [-8.84, 1.0, 20.06], [-10.06, 5.01, 20.13], [-11.34, 7.69, 21.03], [-12.58, 2.16, 21.9], [-13.86, 6.16, 21.96], [-8.82, 3.4, 24.05], [-10.1, 7.31, 23.81], [-11.23, 1.94, 24.52], [-12.6, 4.34, 25.64], [-13.95, 0.17, 25.42], [-14.96, 2.44, 26.89], [-7.01, 6.31, 28.5], [-11.79, 6.88, 28.44], [-12.05, 4.94, 48.85], [-12.29, 3.98, 47.67], [-11.97, 2.32, 47.79], [-8.82, 3.88, 47.13], [-9.14, 7.69, 46.79], [-12.67, 8.08, 46.97], [-10.19, 0.6, 46.95], [-11.71, 1.2, 46.72], [-11.36, 4.36, 46.32], [-9.55, 6.29, 46.3], [-9.81, 4.63, 46.14], [-11.89, 1.6, 45.17], [-9.37, 4.3, 44.63], [-12.08, 1.06, 43.65], [-11.76, 7.7, 43.7], [-8.58, 1.28, 43.2], [-9.0, 4.83, 43.17], [-12.5, 5.28, 43.08], [-9.98, 6.04, 42.74], [-11.52, 6.49, 42.65], [-11.1, 1.82, 42.62], [-9.23, 3.61, 42.14], [-9.56, 2.04, 42.17], [-11.87, 7.02, 41.16], [-9.35, 1.48, 40.67], [-12.08, 6.46, 39.66], [-11.75, 4.88, 39.69], [-8.58, 6.68, 39.22], [-9.0, 2.01, 39.18], [-12.5, 2.46, 39.09], [-9.98, 3.22, 38.75], [-11.52, 3.67, 38.66], [-11.1, 7.22, 38.63], [-9.23, 0.79, 38.16], [-9.56, 7.44, 38.19], [-11.87, 4.2, 37.17], [-9.35, 6.88, 36.69], [-12.08, 3.64, 35.67], [-11.75, 2.06, 35.71], [-8.58, 3.86, 35.23], [-9.0, 7.41, 35.2], [-12.5, 7.86, 35.1], [-9.98, 0.4, 34.77], [-11.52, 0.85, 34.68], [-11.1, 4.4, 34.65], [-9.23, 6.19, 34.17], [-9.57, 4.61, 34.21], [-11.77, 1.45, 33.18], [-9.35, 4.0, 32.73], [-11.91, 1.02, 31.61], [-11.62, 7.65, 31.65], [-8.55, 1.15, 31.29], [-8.88, 4.67, 31.35], [-12.38, 5.18, 31.29], [-9.85, 5.9, 30.95], [-11.38, 6.34, 30.76], [-10.91, 1.76, 30.55], [-8.95, 3.54, 30.21], [-9.34, 1.95, 30.11], [-8.79, 1.49, 28.67], [-1.97, 4.94, 48.85], [-2.21, 3.98, 47.67], [-1.89, 2.32, 47.79], [-13.86, 3.88, 47.13], [-14.18, 7.69, 46.79], [-2.6, 8.08, 46.97], [-0.11, 0.6, 46.95], [-1.64, 1.2, 46.72], [-1.28, 4.36, 46.32], [-14.59, 6.29, 46.3], [-14.85, 4.63, 46.14], [-1.81, 1.6, 45.17], [-14.41, 4.3, 44.63], [-2.0, 1.06, 43.65], [-1.68, 7.7, 43.7], [-13.62, 1.28, 43.2], [-14.04, 4.83, 43.17], [-2.42, 5.28, 43.08], [-15.02, 6.04, 42.74], [-1.45, 6.49, 42.65], [-1.02, 1.82, 42.62], [-14.27, 3.61, 42.14], [-14.6, 2.04, 42.17], [-1.79, 7.02, 41.16], [-14.39, 1.48, 40.67], [-2.01, 6.46, 39.66], [-1.68, 4.88, 39.69], [-13.62, 6.68, 39.22], [-14.04, 2.01, 39.18], [-2.42, 2.46, 39.09], [-15.02, 3.22, 38.75], [-1.45, 3.67, 38.66], [-1.02, 7.22, 38.63], [-14.27, 0.79, 38.16], [-14.6, 7.44, 38.19], [-1.79, 4.2, 37.17], [-14.39, 6.88, 36.69], [-2.01, 3.64, 35.67], [-1.68, 2.06, 35.71], [-13.62, 3.86, 35.23], [-14.04, 7.41, 35.2], [-2.42, 7.86, 35.1], [-15.02, 0.4, 34.77], [-1.45, 0.85, 34.68], [-1.02, 4.4, 34.65], [-14.28, 6.19, 34.17], [-14.6, 4.61, 34.2], [-1.86, 1.24, 33.13], [-14.32, 4.04, 32.72], [-2.01, 0.98, 31.53], [-1.75, 7.64, 31.17], [-13.44, 1.28, 31.17], [-13.93, 4.7, 31.3], [-2.32, 5.11, 31.32], [-14.91, 5.97, 31.05], [-1.33, 6.2, 30.64], [-0.89, 1.86, 30.78], [-14.16, 3.61, 30.15], [-14.5, 2.01, 30.18], [-14.37, 1.47, 28.68], [-7.01, 4.94, 48.85], [-7.25, 3.98, 47.67], [-6.93, 2.32, 47.79], [-3.78, 3.88, 47.13], [-4.1, 7.69, 46.79], [-7.64, 8.08, 46.97], [-5.15, 0.6, 46.95], [-6.67, 1.2, 46.72], [-6.32, 4.36, 46.32], [-4.52, 6.29, 46.3], [-4.77, 4.63, 46.14], [-6.85, 1.6, 45.17], [-4.33, 4.3, 44.63], [-7.04, 1.06, 43.65], [-6.72, 7.7, 43.7], [-3.54, 1.28, 43.2], [-3.96, 4.83, 43.17], [-7.46, 5.28, 43.08], [-4.94, 6.04, 42.74], [-6.48, 6.49, 42.65], [-6.06, 1.82, 42.62], [-4.19, 3.61, 42.14], [-4.53, 2.04, 42.17], [-6.83, 7.02, 41.16], [-4.31, 1.48, 40.67], [-7.04, 6.46, 39.66], [-6.71, 4.88, 39.69], [-3.54, 6.68, 39.22], [-3.96, 2.01, 39.18], [-7.46, 2.46, 39.09], [-4.94, 3.22, 38.75], [-6.48, 3.67, 38.66], [-6.06, 7.22, 38.63], [-4.19, 0.79, 38.16], [-4.53, 7.44, 38.19], [-6.83, 4.2, 37.17], [-4.31, 6.88, 36.69], [-7.04, 3.64, 35.67], [-6.71, 2.06, 35.71], [-3.54, 3.86, 35.23], [-3.96, 7.41, 35.2], [-7.46, 7.86, 35.1], [-4.94, 0.4, 34.77], [-6.48, 0.85, 34.68], [-6.06, 4.4, 34.65], [-4.19, 6.19, 34.16], [-4.53, 4.61, 34.19], [-6.92, 1.43, 33.27], [-4.27, 4.02, 32.71], [-7.02, 1.05, 31.73], [-6.51, 7.76, 31.51], [-3.51, 1.28, 30.96], [-3.88, 4.67, 31.28], [-7.36, 5.23, 31.55], [-4.82, 5.95, 31.0], [-6.38, 6.31, 30.84], [-6.07, 2.12, 31.01], [-4.14, 3.62, 30.09], [-4.68, 2.09, 30.16], [-5.21, 1.56, 28.72]], "largest_force_eV_per_A": 0.061}, "notes_on_the_results": {"warnings": ["The slab of SiO₂ carries a field, by which its levels are put 0.17 eV higher at the interface than in its middle. The values are less sure for that.", "Alone, the slab of SiO₂ has states deep in its gap, as a face that isn't fully reconstructed does. Its bare levels, the dipole and the work may therefore be far from a real surface's, and so may the line-up where the crystals hardly bond.", "The joined cell has rearranged, moving an atom of I in BiI₃ by 3.4 Å, and another search could end elsewhere.", "The crystals have begun to react or mix, and the values include that. These atoms have lost at least half of their shortest bonds to their own crystal, and are bonded to the other: 1 Bi of BiI₃ (from I to O) and 2 I of BiI₃ (from Bi to Si).", "The comparison with measurements had no search of the whole zone, and took every spin–orbit shift from r²SCAN, so it doesn't test how the edges of BiI₃ are found here."], "why_null": "Values of work_of_separation_J_per_m2 and other_endings that aren't known to be sound are left out."}, "run_times": ["structure search with the learned potential PET-MAD and D3 (244 atoms): 1,037 s on 16 vCPUs (AMD EPYC).", "r²SCAN+rVV10 potentials and edges of a bulk crystal in our DFT code, 2 runs (8 to 12 atoms): 4 to 7 s each on 16 vCPUs (AMD EPYC).", "HSE06 band edges of a bulk crystal in our DFT code, 2 runs (8 to 12 atoms): 8 to 22 s each on 16 vCPUs (AMD EPYC).", "r²SCAN+rVV10 relaxation of a slab in our DFT code, 5 runs (64 to 244 atoms): 79 to 1,321 s each on 16 vCPUs (AMD EPYC, Intel Xeon).", "r²SCAN+rVV10 single point of a slab in our DFT code, 4 runs (64 to 244 atoms): 72 to 727 s each on 16 vCPUs (AMD EPYC, Intel Xeon).", "r²SCAN+rVV10 single point of a slab in our DFT code (244 atoms): 241 s on 60 vCPUs (Intel Xeon).", "HSE06 band edges of BiI₃, at listed points and over the zone, in our DFT code (8 atoms): 42 s on 16 vCPUs (AMD EPYC).", "HSE06 band edges of BiI₃ over the zone, without and with spin–orbit coupling, each started from r²SCAN, in our DFT code (8 atoms): 558 s on 16 vCPUs (Intel Xeon).", "HSE06 band edges of SiO₂, at listed points and over the zone, in our DFT code (12 atoms): 13 s on 16 vCPUs (AMD EPYC)."]}